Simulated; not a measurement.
{"formula": "MgNiGe3", "space_group": "Cmmm", "property": "Bader charges", "method": {"name": "r²SCAN, with Bader's analysis of the density", "program": "our DFT code", "known_error": "In our tests on over 100 crystals, our DFT code's and VASP's mean charges of an element differed by 0.01 e in the median, and by about 0.3 e at most, in perchlorates, where our DFT code's match a calculation with all the electrons."}, "notes": ["Sites are numbered by element in the order of the structure's list, and are given only where an element's atoms differ by 0.05 e or more.", "A Bader charge is not an oxidation state: in a salt it's usually smaller, and in an alloy it also counts how the atoms share the space.", "Our own script averages the atoms' charges, and gives any maximum of the density on a bond between two like atoms of a non-metal or metalloid to those atoms.", "Electrons between the atoms, as in an electride, count as an atom's unless the density has a maximum there."], "values": {"mean_charges_e": {"Mg": 1.64, "Ni": -0.63, "Ge": -0.34}, "charges_of_unlike_sites_e": {"Ge1": -0.12, "Ge2": -0.1, "Ge3": -0.79}, "mean_basin_volumes_Å3": {"Mg": 6.8, "Ni": 15.9, "Ge": 21.2}}, "structure": {"cell": {"a": 3.934, "b": 21.851, "c": 4.011}, "sites": [["Mg", "4i", 0, 0.1632, 0], ["Ni", "4j", 0, 0.3873, 0.5], ["Ge", "4i", 0, 0.4432, 0], ["Ge", "4j", 0, 0.0567, 0.5], ["Ge", "4j", 0, 0.2835, 0.5]], "relaxed_in": "r²SCAN", "starting_structure": "a guess, made by putting other elements into a known structure and scaling its cell"}, "ground_state": {"method": "r²SCAN", "program": "our DFT code", "energy_above_hull_meV_per_atom": 126, "magnetic_order": "none"}, "run_times": {"this_property": ["Our DFT code, r²SCAN single point with Bader charges (10 atoms, 560 k-points): 44 s on 4 vCPUs (AMD EPYC)."]}}